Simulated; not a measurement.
{"series": "Fe clusters on TiN(111), with a full layer of F in the places of the next N", "what_changes": "the number of atoms", "about": "These values are gathered from the members' own records, and the series may have further members that aren't given here. A pair of members is compared in the methods that have both. The methods disagree on it if two put it in opposite orders, each by more than any stated margin, and it's otherwise too close to tell if one is within that margin. Signs are counted likewise. A percentage is null where the mean size is within the margin. Agreement between methods doesn't show that they're right.", "quantities": [{"quantity": "heaped less flat, for the whole cluster (positive if flat is lower), in eV", "methods_and_checks": ["Slab DFT in our DFT code, on the lowest flat and heaped clusters that a search with learned potentials and DFT found. Each semilocal method relaxed those, and any hybrid's or VASP's values are single points. A positive binding is a gain. One that breaks or much stretches a bond of the slab counts as reacted, and is used only where no other was found, or where most clusters react. A cluster is heaped if an atom sits on top of others, or stands over 1.2 Å above one and clearly further from the slab, so an upright one counts. Any other is called flat, and can be tilted, puckered or even three-dimensional. Either may be a saddle. This method missed our own marks against measurements. In r²SCAN+rVV10, dimers' binding on metals had a median error of 47% (0.09 eV; always guessing the measured median gives 34%), too strong in 6 of 14, with the right sign in 10 of 11 changes over 0.1 eV. Lone atoms' binding, nearly all on metals, had a median error of 26% (0.53 eV; always guessing the measured median gives 15%), too strong in 21 of 26, with the right sign in 48 of 62 changes over 0.1 eV. Whether the flat cluster of six is the lower gave the observed wetting in 50 of 59 pairs, and wrongly said 'wets' in 9 and 'does not wet' in 0, while guessing that metals alone are wetted gets 50. No nitride, silica or passivated face was among these. The search can miss a form's lowest cluster, and the slab, its mesh or a sheet's cell can be too small. A search of twice the effort from another seed, on 25 random pairs whose surface mostly stays intact, ended over 0.1 eV lower for 8 of 129 structures and as much higher for 1 (by at most 1.2 eV, or 11% of that one's binding against free atoms). It found 6 forms that the first hadn't, and missed 3. With a denser mesh (and a metal one layer thicker) or a wider sheet, the binding per atom of 12 clusters of four against free atoms moved by at most 0.09 eV (2%). Heaped less flat moved by at most 0.11 eV (10% of its mean size), but for one case whose new search missed the lowest heap, by 2.0 eV."], "members": [{"member": "2 atoms", "note": "A reacted structure lies 1.9 eV lower in r²SCAN+rVV10. Its own record lists doubts.", "r²SCAN+rVV10": 0.02}, {"member": "3 atoms", "note": "A reacted structure lies 2.4 eV lower in r²SCAN+rVV10. Its own record lists doubts.", "r²SCAN+rVV10": 0.12, "RPBE": -0.16}, {"member": "4 atoms", "note": "A reacted structure lies 2.2 eV lower in r²SCAN+rVV10. Its own record lists doubts.", "r²SCAN+rVV10": -0.35, "RPBE": -0.5}, {"member": "5 atoms", "note": "A reacted structure lies 1.9 eV lower in r²SCAN+rVV10. Its own record lists doubts.", "r²SCAN+rVV10": -1.02, "RPBE": -1.17}], "agreement": {"margin": 0.05, "RPBE against r²SCAN+rVV10": {"on_each_member's_sign": {"agree": 2, "disagree": 1}, "on_each_pair's_order": {"agree": 3, "disagree": 0}, "mean_difference": -0.193, "mean_absolute_difference_as_percent_of_the_mean_size": 38.9, "mean_absolute_difference_in_changes_between_members_as_percent_of_their_mean_size": 11.4}}}, {"quantity": "binding of the last atom, against a lone adatom, in eV", "methods_and_checks": ["Slab DFT in our DFT code, on the lowest flat and heaped clusters that a search with learned potentials and DFT found. Each semilocal method relaxed those, and any hybrid's or VASP's values are single points. A positive binding is a gain. One that breaks or much stretches a bond of the slab counts as reacted, and is used only where no other was found, or where most clusters react. A cluster is heaped if an atom sits on top of others, or stands over 1.2 Å above one and clearly further from the slab, so an upright one counts. Any other is called flat, and can be tilted, puckered or even three-dimensional. Either may be a saddle. This method missed our own marks against measurements. In r²SCAN+rVV10, dimers' binding on metals had a median error of 47% (0.09 eV; always guessing the measured median gives 34%), too strong in 6 of 14, with the right sign in 10 of 11 changes over 0.1 eV. Lone atoms' binding, nearly all on metals, had a median error of 26% (0.53 eV; always guessing the measured median gives 15%), too strong in 21 of 26, with the right sign in 48 of 62 changes over 0.1 eV. Whether the flat cluster of six is the lower gave the observed wetting in 50 of 59 pairs, and wrongly said 'wets' in 9 and 'does not wet' in 0, while guessing that metals alone are wetted gets 50. No nitride, silica or passivated face was among these. The search can miss a form's lowest cluster, and the slab, its mesh or a sheet's cell can be too small. A search of twice the effort from another seed, on 25 random pairs whose surface mostly stays intact, ended over 0.1 eV lower for 8 of 129 structures and as much higher for 1 (by at most 1.2 eV, or 11% of that one's binding against free atoms). It found 6 forms that the first hadn't, and missed 3. With a denser mesh (and a metal one layer thicker) or a wider sheet, the binding per atom of 12 clusters of four against free atoms moved by at most 0.09 eV (2%). Heaped less flat moved by at most 0.11 eV (10% of its mean size), but for one case whose new search missed the lowest heap, by 2.0 eV."], "members": [{"member": "2 atoms", "note": "A reacted structure lies 1.9 eV lower in r²SCAN+rVV10. Its own record lists doubts.", "r²SCAN+rVV10": 1.09, "RPBE": 1.73}, {"member": "3 atoms", "note": "A reacted structure lies 2.4 eV lower in r²SCAN+rVV10. Its own record lists doubts.", "r²SCAN+rVV10": 2.07, "RPBE": 2.01}, {"member": "4 atoms", "note": "A reacted structure lies 2.2 eV lower in r²SCAN+rVV10. Its own record lists doubts.", "r²SCAN+rVV10": 2.5, "RPBE": 2.52}, {"member": "5 atoms", "note": "A reacted structure lies 1.9 eV lower in r²SCAN+rVV10. Its own record lists doubts.", "r²SCAN+rVV10": 2.76, "RPBE": 2.86}, {"member": "6 atoms", "note": "A reacted structure lies 1.6 eV lower in r²SCAN+rVV10. Its own record lists doubts.", "r²SCAN+rVV10": 3.16, "RPBE": 3.06}], "agreement": {"margin": 0.05, "RPBE against r²SCAN+rVV10": {"on_each_member's_sign": {"agree": 5, "disagree": 0}, "on_each_pair's_order": {"agree": 10, "disagree": 0}, "mean_difference": 0.12, "mean_absolute_difference_as_percent_of_the_mean_size": 7.9, "mean_absolute_difference_in_changes_between_members_as_percent_of_their_mean_size": 34.0}}}, {"quantity": "energy per atom over the bulk metal, in eV", "methods_and_checks": ["Slab DFT in our DFT code, on the lowest flat and heaped clusters that a search with learned potentials and DFT found. Each semilocal method relaxed those, and any hybrid's or VASP's values are single points. A positive binding is a gain. One that breaks or much stretches a bond of the slab counts as reacted, and is used only where no other was found, or where most clusters react. A cluster is heaped if an atom sits on top of others, or stands over 1.2 Å above one and clearly further from the slab, so an upright one counts. Any other is called flat, and can be tilted, puckered or even three-dimensional. Either may be a saddle. This method missed our own marks against measurements. In r²SCAN+rVV10, dimers' binding on metals had a median error of 47% (0.09 eV; always guessing the measured median gives 34%), too strong in 6 of 14, with the right sign in 10 of 11 changes over 0.1 eV. Lone atoms' binding, nearly all on metals, had a median error of 26% (0.53 eV; always guessing the measured median gives 15%), too strong in 21 of 26, with the right sign in 48 of 62 changes over 0.1 eV. Whether the flat cluster of six is the lower gave the observed wetting in 50 of 59 pairs, and wrongly said 'wets' in 9 and 'does not wet' in 0, while guessing that metals alone are wetted gets 50. No nitride, silica or passivated face was among these. The search can miss a form's lowest cluster, and the slab, its mesh or a sheet's cell can be too small. A search of twice the effort from another seed, on 25 random pairs whose surface mostly stays intact, ended over 0.1 eV lower for 8 of 129 structures and as much higher for 1 (by at most 1.2 eV, or 11% of that one's binding against free atoms). It found 6 forms that the first hadn't, and missed 3. With a denser mesh (and a metal one layer thicker) or a wider sheet, the binding per atom of 12 clusters of four against free atoms moved by at most 0.09 eV (2%). Heaped less flat moved by at most 0.11 eV (10% of its mean size), but for one case whose new search missed the lowest heap, by 2.0 eV."], "members": [{"member": "2 atoms", "note": "A reacted structure lies 1.9 eV lower in r²SCAN+rVV10. Its own record lists doubts.", "r²SCAN+rVV10": 3.7, "RPBE": 3.09}, {"member": "3 atoms", "note": "A reacted structure lies 2.4 eV lower in r²SCAN+rVV10. Its own record lists doubts.", "r²SCAN+rVV10": 3.19, "RPBE": 2.71}, {"member": "4 atoms", "note": "A reacted structure lies 2.2 eV lower in r²SCAN+rVV10. Its own record lists doubts.", "r²SCAN+rVV10": 2.83, "RPBE": 2.39}, {"member": "5 atoms", "note": "A reacted structure lies 1.9 eV lower in r²SCAN+rVV10. Its own record lists doubts.", "r²SCAN+rVV10": 2.56, "RPBE": 2.14}, {"member": "6 atoms", "note": "A reacted structure lies 1.6 eV lower in r²SCAN+rVV10. Its own record lists doubts.", "r²SCAN+rVV10": 2.31, "RPBE": 1.93}], "agreement": {"margin": 0.04, "RPBE against r²SCAN+rVV10": {"on_each_member's_sign": {"agree": 5, "disagree": 0}, "on_each_pair's_order": {"agree": 10, "disagree": 0}, "mean_difference": -0.466, "mean_absolute_difference_as_percent_of_the_mean_size": 16.0, "mean_absolute_difference_in_changes_between_members_as_percent_of_their_mean_size": 15.2}}}]}